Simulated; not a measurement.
{"title": "Diffusion of Fe through Nb₄N₃, as an interstitial", "series": ["Fe in conducting nitrides, between the sites", "Guests in Nb₄N₃, between the sites"], "method": "Plane-wave PAW DFT in our DFT code, in a neutral periodic cell of the ideal crystal, of fixed size, at 0 K, with no zero-point energy or spin–orbit coupling. The learned potential PET-OMat-S 1.0 proposed starting structures, and gives none of the values. r²SCAN relaxed them with quicker settings: a 2×2×2 k-mesh, a smearing of 0.2 eV, coarser grids, larger cores for a host's late metals, and plane waves that fade out around 390 eV. r²SCAN's energies are single points at those structures, on a 6×6×6 mesh (interpolated from a coarser one) with that cutoff at 510 eV and a search for lower electronic and magnetic states, and are extrapolated from a smearing of 0.1 eV to none. PBEsol, RPBE and optB86b-vdW gave single points on the coarse mesh, with spin only where r²SCAN has moments and with those structures stretched to each one's own lattice, and take r²SCAN's correction for the mesh.", "search": "The potential found 16 forms and tried 68 paths between them. r²SCAN then made 21 relaxations, screened the saddles that could matter by single points, and made 12 climbing-image elastic bands, from bent starts. No saddle's vibrations were calculated. The search lets the guest push out a host atom that stays near, but adds no other defect to the ideal crystal. This is diffusion through the perfect lattice, while in a real film grain boundaries are often much faster.", "definitions": "The migration barrier is the highest saddle of the lowest path found on which the guest can travel without end, over the defect's lowest form. The highest saddle over the guest's own element is the solution energy plus the barrier. The guest comes from body-centred cubic Fe, whose atoms' moments, in μB, are 2.6 in r²SCAN, 2.1 in PBEsol, 2.2 in RPBE and 2.1 in optB86b-vdW. A relaxation volume is by how much the defect would swell the crystal at a fixed shape (which the bulk modulus also assumes), and directions are on the conventional cell's three axes.", "known_errors": "Interstitials' barriers in compounds haven't been checked against measurements. In tests, a final mesh 1.6 times as dense moved 9 barriers by 0.01 eV on average (0.4% of their size, and 0.03 eV at most), and 21 vacancies' formation energies by 0.03 eV on average (1.4% of their size, and 0.13 eV at most). Cells of twice the size moved 14 barriers by 0.09 eV on average (3.0% of their size, and 0.39 eV at most), and 12 vacancies' formation energies by 0.07 eV on average (2.3% of their size, and 0.29 eV at most). VASP in our DFT code's place moved 7 barriers by 0.01 eV on average (0.3% of their size, and 0.02 eV at most), and 4 vacancies' formation energies by 0.01 eV on average (0.3% of their size, and 0.02 eV at most). The search can miss a lower path or form. Of 53 routes that a test searched again, twice as hard and with other potentials, 4 ended with a saddle or a resting form over 0.1 eV lower, and 2 with one that much higher, by up to 23% of the barrier. ", "host": {"name": "Nb₄N₃", "structure": "Nb₄N₃ type, which is rock salt with ordered vacancies on a quarter of the nitrogen sites", "space_group": "I4/mmm (139)", "r²SCAN lattice constants, Å": [4.396, 4.396, 8.615], "r²SCAN bulk modulus, GPa": 299, "supercell": "112 sites, at least 12.31 Å from their images", "formation energy, eV per atom": {"r²SCAN": -1.13, "PBEsol": -1.17, "RPBE": -0.84, "optB86b-vdW": -1.16}, "r²SCAN mean Bader charges, e": {"Nb": 1.36, "N": -1.82}, "r²SCAN chemical potentials, in eV from the pure elements'": {"Nb-rich (where N vacancies cost nothing)": {"Nb": -0.1, "N": -2.51}, "N-rich (where Nb vacancies cost nothing)": {"Nb": -1.73, "N": -0.34}}}, "values": {"migration barrier, eV": {"r²SCAN": 2.89, "PBEsol": 3.14, "RPBE": 2.78, "optB86b-vdW": 3.09}, "solution energy, eV": {"r²SCAN": 3.63, "PBEsol": 2.94, "RPBE": 3.12, "optB86b-vdW": 2.89}, "highest saddle over the guest's own element, eV": {"r²SCAN": 6.52, "PBEsol": 6.08, "RPBE": 5.9, "optB86b-vdW": 5.98}, "directions": "That barrier is for travel in all three dimensions.", "agreement": "r²SCAN, PBEsol, RPBE and optB86b-vdW put the migration barrier from 2.78 to 3.14 eV, a spread of 12% of r²SCAN's value."}, "rates": {"about": "Each is log₁₀ of a rate in s⁻¹, as ν exp(−E/kT) with that functional's energy. ν is 6.1 THz, the frequency in a sine-shaped well of the limiting hop's r²SCAN height, length and mass. That leaves out the entropy and the number of equivalent hops, which can add two or more decades, and an error of 0.1 eV is 0.75 decades at 400 °C.", "one interstitial's passages over the highest saddle": {"100 °C": {"r²SCAN": -26.3, "PBEsol": -29.6, "RPBE": -24.8, "optB86b-vdW": -29.0}, "400 °C": {"r²SCAN": -8.9, "PBEsol": -10.7, "RPBE": -8.0, "optB86b-vdW": -10.4}, "800 °C": {"r²SCAN": -0.8, "PBEsol": -2.0, "RPBE": -0.3, "optB86b-vdW": -1.7}}}, "the lowest form, in r²SCAN": {"form": "The guest lies off the sites, 2.08 Å from the nearest.", "guest's nearest atoms' distances, Å": {"Nb": [2.2, 2.21, 2.33, 2.33, 2.33, 2.33]}, "guest's Bader charge, e": -1.16, "guest's Bader volume, Å³": 13.0, "guest's moment, μB": 0.0, "relaxation volume, Å³": 11.1, "atoms around the guest (x y z from it, Å)": "Nb 0.00 0.00 2.20; Nb 0.00 0.00 -2.21; Nb 0.00 -2.33 0.00; Nb 2.33 0.00 0.00; Nb 0.00 2.33 0.00; Nb -2.33 0.00 0.00; N -2.22 0.00 2.17; N 0.00 -2.22 2.17; N 0.00 2.22 -2.17; N 2.22 0.00 2.17; N 2.22 0.00 -2.17; N 0.00 2.22 2.17; N 0.00 -2.22 -2.17; N -2.22 0.00 -2.17; N 2.21 -2.21 0.00; N 2.21 2.21 0.00; N -2.22 -2.21 0.00; N -2.21 2.21 0.00"}, "the highest saddle, in r²SCAN": {"on a hop in which": "the guest moves 2.65 Å", "guest's nearest atoms' distances, Å": {"N": [1.83, 1.83], "Nb": [2.03, 2.29]}, "guest's Bader charge, e": 0.02, "guest's Bader volume, Å³": 10.3, "guest's moment, μB": 0.0, "relaxation volume, Å³": 18.0, "atoms around the guest (x y z from it, Å)": "N -1.59 0.80 -0.41; N 0.81 -1.59 -0.41; Nb 1.31 1.30 -0.85; Nb -1.54 -1.54 -0.70; Nb -1.47 0.82 1.78; Nb 0.82 -1.47 1.78; N -1.43 -1.43 1.64; Nb -1.34 0.83 -2.60; Nb 0.83 -1.34 -2.60; N 0.85 0.85 -2.86; Nb -1.38 2.99 -0.62; Nb 2.99 -1.38 -0.62; N 0.83 3.24 -0.48; N 3.24 0.83 -0.48"}, "path": {"about": "Energies here are r²SCAN's with the quicker settings, over form A, which is the lowest with the final ones. These hops can be repeated without end, and each round advances the guest by 5.31 Å along [1 1 -1] on average.", "forms": {"A": {"energy, eV": 0.0, "form": "The guest lies off the sites, 2.08 Å from the nearest."}, "B": {"energy, eV": 2.7, "form": "The guest lies off the sites, 1.55 Å from the nearest."}}, "hops": [{"from": "A", "to": "B", "in which": "the guest moves 2.65 Å", "top, eV": 2.98}, {"from": "B", "to": "A", "in which": "the guest moves 2.65 Å", "top, eV": 2.98}]}, "run_times": ["r²SCAN relaxation of the perfect supercell, in our DFT code (112 atoms): 61 s on 16 vCPUs (AMD EPYC).", "r²SCAN single points at the full cutoff, on the fine mesh with a search for lower electronic states, and on the coarse mesh, in our DFT code (112 atoms): 877 s on 16 vCPUs (AMD EPYC).", "single points in PBEsol, RPBE, optB86b-vdW, in our DFT code (112 atoms): 143 s on 8 vCPUs (AMD EPYC).", "relaxations of a reference crystal or molecule in each functional, in our DFT code, 8 runs (1 to 7 atoms): 7 to 106 s each on 8 vCPUs (AMD EPYC).", "a search for forms and paths with the learned potential PET-OMat-S 1.0, which only proposes structures, 2 runs (113 atoms): 1,010 to 1,062 s each on 8 vCPUs (AMD EPYC, Intel Xeon).", "a stretch of the search for the lowest path, which is many r²SCAN relaxations and elastic bands, in our DFT code (113 atoms): 1,041 s on one H100.", "r²SCAN single points at the full cutoff, on the fine mesh with a search for lower electronic states, and on the coarse mesh, in our DFT code, 3 runs (113 atoms): 32 to 36 s each on one H100.", "single points in PBEsol, RPBE, optB86b-vdW, in our DFT code (113 atoms): 20 s on one H100."]}